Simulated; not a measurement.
{"series": "added I, on bare TiN(100)", "what_changes": "the coverage", "about": "These values are gathered from the members' own records, and the series may have further members that aren't given here. A pair of members is compared in the methods that have both. The methods disagree on it if two put it in opposite orders, each by more than any stated margin, and it's otherwise too close to tell if one is within that margin. Signs are counted likewise. A percentage is null where the mean size is within the margin. Agreement between methods doesn't show that they're right.", "quantities": [{"quantity": "the mean energy of 1/2 I₂(g) → I(surface), in eV", "methods_and_checks": ["r²SCAN+rVV10, on the lowest structures that a search on learned potentials and DFT's relaxations found. A mean or a change counts from the starting surface. RPBE and rev-vdW-DF2 are single points on the r²SCAN+rVV10 structures and lattice, and of those only rev-vdW-DF2 has dispersion. The cell keeps the untreated lattice, so a modified layer can be strained. Energies have no zero-point, thermal or spin–orbit terms, and none is a barrier. These values haven't been checked against measurements."], "members": [{"member": "1.4 per nm², or 1/8 for each (1×1) cell of the unreconstructed face", "note": "The added atoms lie on the surface, and break none of its back bonds.", "r²SCAN+rVV10": -2.12, "RPBE": -1.49, "rev-vdW-DF2": -1.8}, {"member": "2.8 per nm², or 1/4 for each (1×1) cell of the unreconstructed face", "note": "The added atoms lie on the surface, and break none of its back bonds.", "r²SCAN+rVV10": -1.96, "RPBE": -1.32, "rev-vdW-DF2": -1.68}, {"member": "5.6 per nm², or 1/2 for each (1×1) cell of the unreconstructed face", "note": "The added atoms lie on the surface, and break none of its back bonds.", "r²SCAN+rVV10": -1.83, "RPBE": -1.07, "rev-vdW-DF2": -1.58}, {"member": "8.4 per nm², or 3/4 for each (1×1) cell of the unreconstructed face", "note": "The added atoms lie on the surface, and break none of its back bonds. Of the added I, 6 pairs lie only 3.15 to 3.16 Å apart, against 2.67 in I₂(g). That is beyond our limit for a bond, and they may be partly bonded or only crowded.", "r²SCAN+rVV10": -1.35, "RPBE": -0.58, "rev-vdW-DF2": -1.2}, {"member": "11.2 per nm², or 1 for each (1×1) cell of the unreconstructed face", "note": "Back bonds broken in the cell: 5. Added atoms that lie beneath a neighbour: 3. Atoms other than H, N, O, S and halogens that lie over 1.2 Å from the starting places that they best match: 1 Ti (up to 6.7 Å; 1 lifted by over 1.5 Å, and at most 4.8). DFT also reached a lower structure, which doesn't count, as TiI₄ had come off it. The lowest that doesn't count lies 0.61 eV a cell below this one (7% of the first reaction's size).", "r²SCAN+rVV10": -1.03, "RPBE": -0.42, "rev-vdW-DF2": -0.84}], "agreement": {"margin": 0.03, "all methods": {"on_each_member's_sign": {"agree": 5, "disagree": 0}, "on_each_pair's_order": {"agree": 10, "disagree": 0}}, "RPBE against r²SCAN+rVV10": {"on_each_member's_sign": {"agree": 5, "disagree": 0}, "on_each_pair's_order": {"agree": 10, "disagree": 0}, "mean_difference": 0.682, "mean_absolute_difference_as_percent_of_the_mean_size": 41.1, "mean_absolute_difference_in_changes_between_members_as_percent_of_their_mean_size": 16.1}, "rev-vdW-DF2 against r²SCAN+rVV10": {"on_each_member's_sign": {"agree": 5, "disagree": 0}, "on_each_pair's_order": {"agree": 10, "disagree": 0}, "mean_difference": 0.238, "mean_absolute_difference_as_percent_of_the_mean_size": 14.4, "mean_absolute_difference_in_changes_between_members_as_percent_of_their_mean_size": 15.4}}}, {"quantity": "the change of the work function, in eV", "methods_and_checks": [{"for": ["1.4 per nm², or 1/8 for each (1×1) cell of the unreconstructed face", "2.8 per nm², or 1/4 for each (1×1) cell of the unreconstructed face", "5.6 per nm², or 1/2 for each (1×1) cell of the unreconstructed face", "8.4 per nm², or 3/4 for each (1×1) cell of the unreconstructed face"], "about": "r²SCAN+rVV10, on the lowest structures that a search on learned potentials and DFT's relaxations found. A mean or a change counts from the starting surface. RPBE and rev-vdW-DF2 are single points on the r²SCAN+rVV10 structures and lattice, and of those only rev-vdW-DF2 has dispersion. The cell keeps the untreated lattice, so a modified layer can be strained. Energies have no zero-point, thermal or spin–orbit terms, and none is a barrier. These values haven't been checked against measurements."}, {"for": ["11.2 per nm², or 1 for each (1×1) cell of the unreconstructed face"], "about": "r²SCAN+rVV10, on the lowest structures that a search on learned potentials and DFT's relaxations found. A mean or a change counts from the starting surface. RPBE and rev-vdW-DF2 are single points on the r²SCAN+rVV10 structures and lattice, and of those only rev-vdW-DF2 has dispersion. The cell keeps the untreated lattice, so a modified layer can be strained. Energies have no zero-point, thermal or spin–orbit terms, and none is a barrier. These values haven't been checked against measurements. A rebuilt layer's shift of levels depends on the structure that its search ended in, which all the methods share. In 76 such layers a second search moved it by a mean 22% (0.24 eV) in r²SCAN+rVV10, and by up to 2 eV, with a change of sign. It moved 78 plain overlayers' shifts by a mean 4%, and seven of those by 0.05 to 0.5 eV."}], "members": [{"member": "1.4 per nm², or 1/8 for each (1×1) cell of the unreconstructed face", "r²SCAN+rVV10": 1.77, "RPBE": 1.77, "rev-vdW-DF2": 1.59}, {"member": "2.8 per nm², or 1/4 for each (1×1) cell of the unreconstructed face", "r²SCAN+rVV10": 2.61, "RPBE": 2.58, "rev-vdW-DF2": 2.32}, {"member": "5.6 per nm², or 1/2 for each (1×1) cell of the unreconstructed face", "r²SCAN+rVV10": 2.72, "RPBE": 2.64, "rev-vdW-DF2": 2.35}, {"member": "8.4 per nm², or 3/4 for each (1×1) cell of the unreconstructed face", "r²SCAN+rVV10": 2.23, "RPBE": 2.15, "rev-vdW-DF2": 1.89}, {"member": "11.2 per nm², or 1 for each (1×1) cell of the unreconstructed face", "r²SCAN+rVV10": 2.87, "RPBE": 2.76, "rev-vdW-DF2": 2.44}], "agreement": {"margin": 0.03, "all methods": {"on_each_member's_sign": {"agree": 5, "disagree": 0}, "on_each_pair's_order": {"agree": 9, "disagree": 0, "too_close_to_tell": 1}}, "RPBE against r²SCAN+rVV10": {"on_each_member's_sign": {"agree": 5, "disagree": 0}, "on_each_pair's_order": {"agree": 10, "disagree": 0}, "mean_difference": -0.06, "mean_absolute_difference_as_percent_of_the_mean_size": 2.5, "mean_absolute_difference_in_changes_between_members_as_percent_of_their_mean_size": 10.0}, "rev-vdW-DF2 against r²SCAN+rVV10": {"on_each_member's_sign": {"agree": 5, "disagree": 0}, "on_each_pair's_order": {"agree": 9, "disagree": 0, "too_close_to_tell": 1}, "mean_difference": -0.322, "mean_absolute_difference_as_percent_of_the_mean_size": 13.2, "mean_absolute_difference_in_changes_between_members_as_percent_of_their_mean_size": 21.6}}}, {"quantity": "the energy to take off TiI(g), in eV", "methods_and_checks": ["r²SCAN+rVV10. Each value is one local removal from the lowest structure that a search found, with ligands from within 5 Å. What stays behind was only relaxed, so a value is an upper bound, and can jump by several eV between members with the atom that was within reach and how well its hole heals. All the methods share those structures, so their agreement doesn't make such a jump a trend in etching. None has been checked against a measurement. RPBE and rev-vdW-DF2 are single points on the r²SCAN+rVV10 structures and lattice, and of those only rev-vdW-DF2 has dispersion. The cell keeps the untreated lattice, so a modified layer can be strained. Energies have no zero-point, thermal or spin–orbit terms, and none is a barrier."], "members": [{"member": "1.4 per nm², or 1/8 for each (1×1) cell of the unreconstructed face", "note": "Bonds cut: 5 Ti–N. It had 1 of its 1 ligand already.", "r²SCAN+rVV10": 8.0, "RPBE": 7.0, "rev-vdW-DF2": 8.37}, {"member": "2.8 per nm², or 1/4 for each (1×1) cell of the unreconstructed face", "note": "Bonds cut: 5 Ti–N. It had 1 of its 1 ligand already.", "r²SCAN+rVV10": 7.8, "RPBE": 6.75, "rev-vdW-DF2": 8.2}, {"member": "5.6 per nm², or 1/2 for each (1×1) cell of the unreconstructed face", "note": "Bonds cut: 5 Ti–N. It had 1 of its 1 ligand already.", "r²SCAN+rVV10": 7.82, "RPBE": 6.4, "rev-vdW-DF2": 8.26}, {"member": "8.4 per nm², or 3/4 for each (1×1) cell of the unreconstructed face", "note": "Bonds cut: 5 Ti–N. It had 1 of its 1 ligand already.", "r²SCAN+rVV10": 6.94, "RPBE": 5.5, "rev-vdW-DF2": 7.58}], "agreement": {"margin": 0.03, "all methods": {"on_each_member's_sign": {"agree": 4, "disagree": 0}, "on_each_pair's_order": {"agree": 5, "disagree": 1}}, "RPBE against r²SCAN+rVV10": {"on_each_member's_sign": {"agree": 4, "disagree": 0}, "on_each_pair's_order": {"agree": 5, "disagree": 0, "too_close_to_tell": 1}, "mean_difference": -1.23, "mean_absolute_difference_as_percent_of_the_mean_size": 16.1, "mean_absolute_difference_in_changes_between_members_as_percent_of_their_mean_size": 52.8}, "rev-vdW-DF2 against r²SCAN+rVV10": {"on_each_member's_sign": {"agree": 4, "disagree": 0}, "on_each_pair's_order": {"agree": 5, "disagree": 0, "too_close_to_tell": 1}, "mean_difference": 0.462, "mean_absolute_difference_as_percent_of_the_mean_size": 6.1, "mean_absolute_difference_in_changes_between_members_as_percent_of_their_mean_size": 26.6}}}, {"quantity": "the energy to take off TiI₄(g), in eV", "methods_and_checks": ["r²SCAN+rVV10. Each value is one local removal from the lowest structure that a search found, with ligands from within 5 Å. What stays behind was only relaxed, so a value is an upper bound, and can jump by several eV between members with the atom that was within reach and how well its hole heals. All the methods share those structures, so their agreement doesn't make such a jump a trend in etching. None has been checked against a measurement. RPBE and rev-vdW-DF2 are single points on the r²SCAN+rVV10 structures and lattice, and of those only rev-vdW-DF2 has dispersion. The cell keeps the untreated lattice, so a modified layer can be strained. Energies have no zero-point, thermal or spin–orbit terms, and none is a barrier."], "members": [{"member": "5.6 per nm², or 1/2 for each (1×1) cell of the unreconstructed face", "note": "Bonds cut: 4 Ti–I and 5 Ti–N. It had none of its 4 ligands, and took 4 from other atoms.", "r²SCAN+rVV10": 5.99, "RPBE": 3.05, "rev-vdW-DF2": 5.54}, {"member": "8.4 per nm², or 3/4 for each (1×1) cell of the unreconstructed face", "note": "Bonds cut: 5 Ti–N and 3 Ti–I. It had 1 of its 4 ligands, and took 3 from other atoms.", "r²SCAN+rVV10": 3.08, "RPBE": -0.22, "rev-vdW-DF2": 3.28}, {"member": "11.2 per nm², or 1 for each (1×1) cell of the unreconstructed face", "note": "Bonds cut: 3 Ti–I. It had 4 of its 4 ligands already.", "r²SCAN+rVV10": -0.02, "RPBE": -1.96, "rev-vdW-DF2": 0.0}], "agreement": {"margin": 0.03, "all methods": {"on_each_member's_sign": {"agree": 1, "disagree": 1, "too_close_to_tell": 1}, "on_each_pair's_order": {"agree": 3, "disagree": 0}}, "RPBE against r²SCAN+rVV10": {"on_each_member's_sign": {"agree": 1, "disagree": 1, "too_close_to_tell": 1}, "on_each_pair's_order": {"agree": 3, "disagree": 0}, "mean_difference": -2.73, "mean_absolute_difference_as_percent_of_the_mean_size": 90.0, "mean_absolute_difference_in_changes_between_members_as_percent_of_their_mean_size": 22.6}, "rev-vdW-DF2 against r²SCAN+rVV10": {"on_each_member's_sign": {"agree": 2, "disagree": 0, "too_close_to_tell": 1}, "on_each_pair's_order": {"agree": 3, "disagree": 0}, "mean_difference": -0.0767, "mean_absolute_difference_as_percent_of_the_mean_size": 7.4, "mean_absolute_difference_in_changes_between_members_as_percent_of_their_mean_size": 10.8}}}]}